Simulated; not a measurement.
{"subject": "Diffusion of N as an interstitial along the coincidence interface of Al-terminated θ-CuAl2(001) with two sheets of graphene", "series": ["Interstitials diffusing along the coincidence interface of Al-terminated θ-CuAl2(001) with two sheets of graphene, in which the moving element changes", "Diffusion of N as an interstitial along interfaces of CuAl2 (θ phase), in which the liner or cap changes"], "method": "Plane-wave PAW r²SCAN+rVV10, at a cutoff of 510 eV, with no spin–orbit coupling, zero-point energy, tunnelling or entropy. The periodic cell has 170 sites and one defect, 8.5 Å from its images. Its size is fixed, as are the atoms at its second interface, 13.3 Å away through the CuAl2 and 6.4 Å on the other side. The sheets were kept from sliding as a whole. The perfect crystal's cell has 96 sites, and meshes that are about as dense. A learned potential proposed the defect's forms and the hops between them, some of several atoms at once, from 4.5 Å into the CuAl2, where heights are negative, to 1.0 Å beyond the interface. The guest wasn't tried on the sites of the C or inside that, where it may lie lower. An optimiser of ours then relaxed on r²SCAN+rVV10's forces the forms that might be lowest, and the forms and saddles of the lowest routes, aiming at 0.03 eV/Å, on 5 k-points and with a Gaussian smearing of 0.25 eV. Those runs had no spin. Hops in which atoms pass from site to site in a ring round the cell, or that take an antisite about half its width from the rest of the defect, were left out. Each relaxed hop was traced from end to end, in steps that move no atom by more than about 1 Å, so a short one may have no points but its ends and its top. No frequencies were calculated. Each energy is a single point on 27 k-points, with a search for lower electronic states, extrapolated from a smearing of 0.15 eV. There the program solves a few k-points and interpolates to the rest, and the search's trials take a coarser mesh. The other methods are such single points on r²SCAN+rVV10's deciding structures, on 27 k-points, scaled to their own volume of CuAl2: rev-vdW-DF2 (480 eV, lengths × 1.0121) and RPBE+D4 (480 eV, lengths × 0.9952). Lengths, charges and moments are r²SCAN+rVV10's. A route is a chain of hops that carries N on without end, at least partly along the named direction, and its migration barrier is its highest point over that defect's lowest form. Each migration barrier counts from the lowest state in its own cell, so where the interface binds the mover it can have a higher one than the crystal and still carry more.", "known_errors": "In random cases without a gap, a second search, twice as hard and on another potential, changed the easiest direction's value by 0.03 eV on average (2% of the mean value), and by over 0.1 eV in 4 of 32, and the other direction's by 0.02 eV on average (1% of the mean value), and by over 0.1 eV in 3 of 32. In tests, mostly of metals' grain boundaries, a new search in a cell of about twice the area changed the easiest direction's value by 0.15 eV on average (8% of the mean value), and by over 0.1 eV in 7 of 12, and the other direction's by 0.13 eV on average (6% of the mean value), and by over 0.1 eV in 3 of 11. One ordered boundary or interface at 0 K isn't a real one, which is more disordered and has many routes.", "lab_check": "This sort missed its lab check, of activation energies along wires' interfaces. Differences between liners or caps were off by 0.39 eV, or 128% of their measured size. Real liners and caps are often amorphous, and ours are crystals.", "clean_interface": {"method": "r²SCAN+rVV10", "surface_cells_of_wire_and_partner": [3, 20], "angle_between_their_shortest_lattice_vectors_deg": 15.0, "wire_strain_percent": 0, "partner_principal_strains_percent": [3.5, -0.4], "wire_thickness_A": 13.3, "partner_thickness_A": 6.5, "wire_atoms_in_a_full_layer": 18, "wire_atoms_added_at_the_interface": 0, "wires_outer_layers": [{"atoms": 12, "spacing_from_the_partners_first_layer_A": 3.49}, {"atoms": 6, "spacing_from_the_partners_first_layer_A": 4.45}], "pairs_across_the_interface": {"Al-C": {"shortest_A": 3.5}, "Cu-C": {"shortest_A": 4.48}}, "work_of_separation_J_m2": 0.35, "work_of_parting_one_layer_within_the_wire_J_m2": 2.4, "found_by": "learned potentials' searches over translations and the number of the wire's formula units, with the lowest forms relaxed in r²SCAN+rVV10. The orientation and termination were chosen, and the interface was kept sharp."}, "doubts": ["Some of these results are doubtful; see the notes after them."], "in_the_perfect_crystal": [{"defect": "N as an interstitial", "searched": {"PET-MAD": {"starts": 23, "forms": 2, "paths": 61}, "r²SCAN+rVV10": {"forms": 1, "paths": 1}}, "forms": [{"form": "A", "N": {"neighbours_A": {"Al": [1.88, 1.89, 1.89, 1.89]}, "next_atom_beyond_those_A": 3.08, "Voronoi_volume_A3": 10.1}, "over_the_lowest_form_eV": {"r²SCAN+rVV10": 0.0}}], "main_hops": [{"hop": 1, "between_forms": ["A", "A"], "atoms_that_move_A": [["N", 2.39]], "N_at_the_top": {"neighbours_A": {"Al": [1.88, 1.89, 1.92]}, "next_atom_beyond_those_A": 2.34, "Voronoi_volume_A3": 9.8, "Bader_charge_e": -2.47}, "top_over_its_two_ends_eV": {"r²SCAN+rVV10": [1.77, 1.77]}, "top_over_the_lowest_form_eV": {"r²SCAN+rVV10": 1.77}}], "lowest_route_in_any_direction": {"hops_in_a_repeat": 2, "repeat_A": 4.79, "highest_hop": 1, "migration_barrier_eV": {"r²SCAN+rVV10": 1.77, "rev-vdW-DF2": 1.53, "RPBE+D4": 1.6}}}], "at_the_interface": [{"defect": "N as an interstitial", "searched": {"PET-MAD": {"starts": 191, "forms": 74, "paths": 336}, "r²SCAN+rVV10": {"forms": 10, "paths": 7, "further_tops_looked_at": 41}}, "forms": [{"form": "A", "N": {"height_A": -0.85, "neighbours_A": {"Al": [1.82, 1.82, 1.87]}, "next_atom_beyond_those_A": 2.73, "Voronoi_volume_A3": 13.1}, "over_the_lowest_form_eV": {"r²SCAN+rVV10": 0.0}}, {"form": "B", "N": {"height_A": -0.85, "neighbours_A": {"Al": [1.82, 1.82, 1.87]}, "next_atom_beyond_those_A": 2.73, "Voronoi_volume_A3": 13.1}, "over_the_lowest_form_eV": {"r²SCAN+rVV10": 0.01}}, {"form": "C", "N": {"height_A": -0.84, "neighbours_A": {"Al": [1.81, 1.82, 1.87]}, "next_atom_beyond_those_A": 2.86, "Voronoi_volume_A3": 13.0}, "over_the_lowest_form_eV": {"r²SCAN+rVV10": 0.06}}, {"form": "D", "N": {"height_A": -0.85, "neighbours_A": {"Al": [1.82, 1.82, 1.87]}, "next_atom_beyond_those_A": 2.8, "Voronoi_volume_A3": 13.1}, "over_the_lowest_form_eV": {"r²SCAN+rVV10": 0.1}}, {"form": "E", "N": {"height_A": -1.1, "neighbours_A": {"Al": [1.89, 1.95, 1.95], "Cu": [2.0]}, "next_atom_beyond_those_A": 2.84, "Voronoi_volume_A3": 11.9}, "over_the_lowest_form_eV": {"r²SCAN+rVV10": 1.12}}], "main_hops": [{"hop": 1, "between_forms": ["E", "D"], "atoms_that_move_A": [["N", 2.81]], "N_at_the_top": {"height_A": -1.08, "neighbours_A": {"Al": [1.84, 1.86], "Cu": [1.97]}, "next_atom_beyond_those_A": 2.73, "Voronoi_volume_A3": 13.5}, "top_over_its_two_ends_eV": {"r²SCAN+rVV10": [0.32, 1.35]}, "top_over_the_lowest_form_eV": {"r²SCAN+rVV10": 1.45}}, {"hop": 2, "between_forms": ["E", "D"], "atoms_that_move_A": [["N", 2.38]], "N_at_the_top": {"height_A": -1.08, "neighbours_A": {"Al": [1.83, 1.86], "Cu": [1.97]}, "next_atom_beyond_those_A": 2.73, "Voronoi_volume_A3": 13.6}, "top_over_its_two_ends_eV": {"r²SCAN+rVV10": [0.34, 1.37]}, "top_over_the_lowest_form_eV": {"r²SCAN+rVV10": 1.46}}], "lowest_route_along_[010]": {"hops_in_a_repeat": 4, "repeat_A": {"[010]": 5.99, "[-100]": 5.99}, "highest_hop": 2, "migration_barrier_eV": {"r²SCAN+rVV10": 1.46, "rev-vdW-DF2": 1.25, "RPBE+D4": 1.28}}, "lowest_route_along_[-100]": {"hops_in_a_repeat": 4, "repeat_A": {"[010]": 5.99, "[-100]": 5.99}, "highest_hop": 2, "migration_barrier_eV": {"r²SCAN+rVV10": 1.46, "rev-vdW-DF2": 1.25, "RPBE+D4": 1.28}}}], "result": {"in the perfect crystal": {"migration_barrier_eV": {"r²SCAN+rVV10": 1.77, "rev-vdW-DF2": 1.53, "RPBE+D4": 1.6}}, "along [010]": {"migration_barrier_eV": {"r²SCAN+rVV10": 1.46, "rev-vdW-DF2": 1.25, "RPBE+D4": 1.28}}, "along [-100]": {"migration_barrier_eV": {"r²SCAN+rVV10": 1.46, "rev-vdW-DF2": 1.25, "RPBE+D4": 1.28}}, "segregation_energy_eV_negative_if_bound": {"r²SCAN+rVV10": 0.09, "rev-vdW-DF2": 0.2, "RPBE+D4": 0.04}, "easiest_top_over_the_lowest_state_in_the_perfect_crystal_eV": {"r²SCAN+rVV10": 1.56, "rev-vdW-DF2": 1.45, "RPBE+D4": 1.33}, "easiest_direction_less_the_perfect_crystal_eV": {"r²SCAN+rVV10": -0.3, "rev-vdW-DF2": -0.28, "RPBE+D4": -0.32}, "agreement": "The methods agree on the sign. In r²SCAN+rVV10, rev-vdW-DF2 and RPBE+D4 the migration barrier is lower along the interface. They span 0.04 eV, or 12% of the largest.", "with_the_segregation_energy_counted": {"about": "That difference plus the segregation energy is the change in the activation energy of the flux that this defect carries, while it's dilute and in equilibrium with the perfect crystal. A strongly bound one soon fills its sites, and then gains less. Another defect may carry more.", "easiest_direction_less_the_perfect_crystal_eV": {"r²SCAN+rVV10": -0.21, "rev-vdW-DF2": -0.08, "RPBE+D4": -0.27}, "agreement": "The methods agree on the sign. In r²SCAN+rVV10, rev-vdW-DF2 and RPBE+D4 that flux has a lower activation energy along the interface. They span 0.19 eV, or 70% of the largest."}, "log10_rates": {"about": "The common logarithm of (kT/h) exp(−E/kT), per second, with that migration barrier as E. The prefactor is assumed, and entropies and correlation are left out, so it may be off by a few powers of ten. It's for a defect that is already there.", "at_100_C": {"easiest direction": {"r²SCAN+rVV10": -6.8, "rev-vdW-DF2": -4.0, "RPBE+D4": -4.4, "spread": 2.8}, "perfect crystal": {"r²SCAN+rVV10": -11.0, "rev-vdW-DF2": -7.8, "RPBE+D4": -8.7, "spread": 3.2}}, "at_400_C": {"easiest direction": {"r²SCAN+rVV10": 2.2, "rev-vdW-DF2": 3.8, "RPBE+D4": 3.6, "spread": 1.6}, "perfect crystal": {"r²SCAN+rVV10": -0.1, "rev-vdW-DF2": 1.7, "RPBE+D4": 1.2, "spread": 1.8}}}}, "structures": {"of": "N as an interstitial, at the interface, relaxed in r²SCAN+rVV10", "cell_A": [[5.9905, 5.9905, 0.0], [-11.981, 5.9905, 0.0], [-0.4196, -0.4196, 19.7198]], "interface_at_z_A": 9.86, "symbols": "Cu Cu Cu Cu Cu Cu Al Al Al Al Al Al Al Al Al Al Al Al C C C C C C C C C C C C C C C C C C C C C C C C C C C C C C C C C C C C C C C C Cu Cu Cu Cu Cu Cu Al Al Al Al Al Al Al Al Al Al Al Al Cu Cu Cu Cu Cu Cu Al Al Al Al Al Al Al Al Al Al Al Al Cu Cu Cu Cu Cu Cu Al Al Al Al Al Al Al Al Al Al Al Al Cu Cu Cu Cu Cu Cu Al Al Al Al Al Al Al Al Al Al Al C C C C C C C C C C C C C C C C C C C C C C C C C C C C C C C C C C C C C C C C Al N", "lowest_form_A": [[-6.97, 6.8, 17.23], [-3.97, 9.79, 17.23], [-1.1, 0.68, 17.24], [1.9, 3.67, 17.24], [-0.97, 6.79, 17.23], [-3.96, 3.79, 17.23], [-6.03, 8.82, 18.49], [-7.94, 4.73, 18.48], [-3.03, 7.73, 18.48], [-10.98, 5.79, 18.49], [-0.11, 2.76, 18.49], [3.98, 4.66, 18.49], [-9.06, 7.68, 18.49], [1.02, 5.77, 18.49], [-6.03, 2.82, 18.48], [-1.94, 4.73, 18.49], [-3.09, 1.7, 18.49], [-4.93, 5.83, 18.48], [-3.65, 8.9, 14.98], [-4.06, 10.3, 15.0], [-5.46, 10.7, 14.94], [-11.84, 6.1, 14.95], [2.34, 5.91, 14.92], [1.93, 7.3, 14.92], [0.55, 7.71, 14.94], [-5.86, 3.11, 14.93], [-7.25, 3.51, 14.92], [-7.66, 4.9, 14.93], [-9.04, 5.32, 14.94], [-9.45, 6.7, 14.92], [-10.84, 7.1, 14.92], [0.73, 2.5, 14.94], [-1.26, 0.52, 15.0], [-1.66, 1.92, 14.94], [-3.06, 2.31, 14.94], [-3.46, 3.71, 14.98], [-4.86, 4.11, 14.96], [-5.25, 5.51, 14.93], [-6.65, 5.9, 14.96], [-7.05, 7.3, 14.98], [-8.45, 7.71, 14.94], [-8.84, 9.1, 14.94], [-0.66, 2.91, 14.92], [-1.06, 4.31, 14.92], [-2.45, 4.72, 14.94], [-2.86, 6.1, 14.93], [-4.25, 6.51, 14.92], [-4.66, 7.9, 14.93], [-6.04, 8.31, 14.94], [-6.45, 9.7, 14.92], [-7.85, 10.1, 14.92], [3.72, 5.5, 14.94], [1.74, 3.51, 15.0], [1.33, 4.91, 14.95], [-0.06, 5.3, 14.94], [-0.46, 6.7, 15.0], [-1.86, 7.11, 14.98], [-2.26, 8.5, 14.94], [-4.0, 9.76, 19.6], [-7.0, 6.77, 19.59], [1.95, 3.73, 19.63], [-1.04, 0.73, 19.62], [-3.99, 3.76, 19.59], [-1.0, 6.76, 19.6], [-8.64, 6.23, 1.09], [-4.53, 8.13, 1.09], [-5.64, 5.13, 1.06], [-7.56, 9.22, 1.1], [3.34, 6.2, 1.12], [1.43, 2.12, 1.12], [-5.65, 11.1, 1.11], [-1.54, 3.2, 1.1], [-2.63, 6.23, 1.09], [1.46, 8.11, 1.09], [0.34, 5.12, 1.11], [-1.53, 9.23, 1.1], [-6.59, 7.18, 2.25], [-3.59, 10.18, 2.28], [-0.6, 1.16, 2.32], [2.38, 4.17, 2.32], [-0.58, 7.17, 2.28], [-3.58, 4.17, 2.25], [-5.63, 9.23, 3.44], [-7.54, 5.13, 3.45], [-2.61, 8.15, 3.47], [-10.55, 6.2, 3.5], [0.37, 3.18, 3.52], [4.4, 5.15, 3.52], [-8.64, 8.14, 3.47], [1.43, 6.2, 3.5], [-5.63, 3.22, 3.45], [-1.53, 5.13, 3.44], [-2.63, 2.12, 3.47], [-4.55, 6.21, 3.41], [-3.59, 10.16, 4.68], [-6.59, 7.19, 4.61], [2.38, 4.18, 4.73], [-0.6, 1.16, 4.73], [-3.58, 4.17, 4.61], [-0.6, 7.17, 4.68], [-8.62, 6.2, 5.8], [-4.54, 8.1, 5.76], [-5.65, 5.11, 5.74], [-7.53, 9.23, 5.81], [3.35, 6.22, 5.92], [1.45, 2.13, 5.92], [-5.61, 11.1, 5.87], [-1.52, 3.23, 5.81], [-2.66, 6.22, 5.76], [-4.57, 2.14, 5.8], [0.34, 5.15, 5.87], [-1.54, 9.21, 5.87], [-6.59, 7.16, 6.99], [-3.56, 10.1, 7.16], [-0.58, 1.17, 7.22], [2.39, 4.19, 7.22], [-0.67, 7.2, 7.16], [-3.6, 4.17, 6.99], [-5.6, 9.07, 8.13], [-7.61, 5.21, 8.16], [-4.88, 5.87, 8.33], [-10.42, 6.23, 8.11], [0.2, 3.37, 8.09], [4.59, 4.98, 8.09], [-8.58, 8.09, 8.1], [1.46, 6.32, 8.11], [-5.53, 3.13, 8.18], [-1.7, 5.17, 8.13], [-2.67, 2.19, 8.1], [-3.58, 8.98, 11.66], [-8.57, 3.99, 11.68], [-5.38, 10.77, 11.64], [-10.37, 5.79, 11.64], [2.4, 5.98, 11.65], [-2.58, 0.99, 11.65], [0.61, 7.78, 11.67], [-4.38, 2.79, 11.69], [-7.18, 3.59, 11.71], [-6.18, 4.59, 11.74], [-8.98, 5.38, 11.67], [-7.97, 6.38, 11.69], [-10.78, 7.18, 11.65], [-9.77, 8.18, 11.65], [-1.19, 0.59, 11.65], [-0.19, 1.59, 11.65], [-2.99, 2.39, 11.66], [-1.98, 3.39, 11.66], [-4.79, 4.18, 11.72], [-3.78, 5.19, 11.69], [-6.58, 5.98, 11.72], [-5.58, 6.98, 11.69], [-8.38, 7.78, 11.66], [-7.38, 8.78, 11.66], [-0.59, 2.99, 11.65], [0.41, 3.99, 11.64], [-2.39, 4.78, 11.66], [-1.39, 5.79, 11.64], [-4.19, 6.58, 11.68], [-3.18, 7.58, 11.66], [-5.98, 8.38, 11.66], [-4.98, 9.38, 11.64], [-7.78, 10.18, 11.65], [-6.78, 11.18, 11.64], [1.8, 3.58, 11.65], [2.81, 4.59, 11.65], [0.01, 5.38, 11.64], [1.01, 6.39, 11.64], [-1.79, 7.18, 11.66], [-0.79, 8.18, 11.68], [-2.97, 7.8, 8.02], [-6.1, 4.64, 9.01]], "top_of_the_easiest_route_A": [[-6.97, 6.8, 17.23], [-3.97, 9.79, 17.23], [-1.1, 0.68, 17.24], [1.9, 3.67, 17.24], [-0.97, 6.79, 17.23], [-3.96, 3.79, 17.23], [-6.03, 8.82, 18.49], [-7.94, 4.73, 18.48], [-3.03, 7.73, 18.48], [-10.98, 5.79, 18.49], [-0.11, 2.76, 18.49], [3.98, 4.66, 18.49], [-9.06, 7.68, 18.49], [1.02, 5.77, 18.49], [-6.03, 2.82, 18.48], [-1.94, 4.73, 18.49], [-3.09, 1.7, 18.49], [-4.93, 5.83, 18.48], [-3.65, 8.9, 14.98], [-4.06, 10.3, 15.0], [-5.46, 10.7, 14.94], [-11.84, 6.1, 14.95], [2.34, 5.91, 14.92], [1.93, 7.3, 14.92], [0.55, 7.71, 14.94], [-5.86, 3.11, 14.93], [-7.25, 3.51, 14.92], [-7.66, 4.9, 14.93], [-9.04, 5.32, 14.94], [-9.45, 6.7, 14.92], [-10.84, 7.1, 14.92], [0.73, 2.5, 14.94], [-1.26, 0.52, 15.0], [-1.66, 1.92, 14.94], [-3.06, 2.31, 14.94], [-3.46, 3.71, 14.98], [-4.86, 4.11, 14.96], [-5.25, 5.51, 14.93], [-6.65, 5.9, 14.96], [-7.05, 7.3, 14.98], [-8.45, 7.71, 14.94], [-8.84, 9.1, 14.94], [-0.66, 2.91, 14.92], [-1.06, 4.31, 14.92], [-2.45, 4.72, 14.94], [-2.86, 6.1, 14.93], [-4.25, 6.51, 14.92], [-4.66, 7.9, 14.93], [-6.04, 8.31, 14.94], [-6.45, 9.7, 14.92], [-7.85, 10.1, 14.92], [3.72, 5.5, 14.94], [1.74, 3.51, 15.0], [1.33, 4.91, 14.95], [-0.06, 5.3, 14.94], [-0.46, 6.7, 15.0], [-1.86, 7.11, 14.98], [-2.26, 8.5, 14.94], [-3.99, 9.76, 19.6], [-7.0, 6.76, 19.6], [1.95, 3.73, 19.61], [-1.04, 0.73, 19.61], [-4.0, 3.77, 19.6], [-1.0, 6.76, 19.61], [-8.63, 6.23, 1.1], [-4.53, 8.13, 1.09], [-5.63, 5.13, 1.08], [-7.54, 9.22, 1.09], [3.32, 6.21, 1.1], [1.44, 2.11, 1.09], [-5.64, 11.1, 1.1], [-1.55, 3.22, 1.09], [-2.64, 6.23, 1.1], [1.45, 8.14, 1.1], [0.34, 5.12, 1.11], [-1.53, 9.22, 1.1], [-6.58, 7.17, 2.26], [-3.58, 10.17, 2.28], [-0.61, 1.17, 2.28], [2.38, 4.17, 2.28], [-0.6, 7.18, 2.3], [-3.59, 4.18, 2.28], [-5.62, 9.21, 3.46], [-7.54, 5.14, 3.47], [-2.62, 8.14, 3.48], [-10.54, 6.21, 3.45], [0.35, 3.22, 3.44], [4.42, 5.12, 3.46], [-8.62, 8.13, 3.46], [1.42, 6.21, 3.48], [-5.62, 3.21, 3.48], [-1.58, 5.16, 3.5], [-2.65, 2.15, 3.46], [-4.54, 6.21, 3.45], [-3.59, 10.17, 4.68], [-6.57, 7.18, 4.64], [2.39, 4.18, 4.68], [-0.59, 1.18, 4.64], [-3.61, 4.18, 4.69], [-0.61, 7.18, 4.71], [-8.63, 6.23, 5.82], [-4.54, 8.13, 5.84], [-5.67, 5.14, 5.82], [-7.55, 9.22, 5.8], [3.3, 6.21, 5.81], [1.46, 2.13, 5.79], [-5.64, 11.1, 5.81], [-1.54, 3.24, 5.8], [-2.62, 6.2, 5.9], [-4.57, 2.14, 5.86], [0.35, 5.13, 5.83], [-1.56, 9.23, 5.87], [-6.57, 7.21, 7.08], [-3.62, 10.2, 7.14], [-0.68, 1.15, 6.97], [2.33, 4.11, 7.15], [-0.6, 7.15, 7.2], [-3.62, 4.19, 7.13], [-5.75, 9.33, 8.05], [-7.6, 5.24, 8.15], [-4.55, 6.25, 8.1], [-10.46, 6.21, 8.26], [0.41, 3.01, 8.36], [4.38, 5.18, 8.16], [-8.6, 8.08, 8.08], [1.51, 6.22, 8.11], [-5.76, 3.36, 8.07], [-1.38, 4.91, 8.06], [-2.73, 2.13, 8.06], [-3.57, 8.98, 11.64], [-8.56, 3.99, 11.64], [-5.37, 10.78, 11.64], [-10.36, 5.79, 11.65], [2.42, 5.98, 11.64], [-2.57, 1.0, 11.65], [0.62, 7.78, 11.62], [-4.37, 2.8, 11.63], [-7.17, 3.59, 11.64], [-6.16, 4.59, 11.65], [-8.96, 5.39, 11.64], [-7.96, 6.39, 11.64], [-10.76, 7.18, 11.67], [-9.76, 8.18, 11.66], [-1.18, 0.59, 11.67], [-0.18, 1.6, 11.68], [-2.98, 2.39, 11.64], [-1.97, 3.39, 11.65], [-4.77, 4.19, 11.64], [-3.77, 5.19, 11.63], [-6.57, 5.98, 11.64], [-5.56, 6.99, 11.63], [-8.37, 7.78, 11.64], [-7.36, 8.78, 11.63], [-0.58, 2.99, 11.67], [0.42, 3.99, 11.65], [-2.38, 4.79, 11.63], [-1.37, 5.79, 11.63], [-4.17, 6.58, 11.64], [-3.17, 7.59, 11.64], [-5.97, 8.38, 11.63], [-4.97, 9.38, 11.63], [-7.77, 10.18, 11.64], [-6.76, 11.18, 11.65], [1.82, 3.59, 11.65], [2.82, 4.59, 11.64], [0.02, 5.38, 11.63], [1.02, 6.39, 11.62], [-1.78, 7.18, 11.63], [-0.77, 8.19, 11.63], [-2.72, 8.09, 8.1], [0.09, 1.23, 8.78]]}, "notes_on_the_results": {"doubts": ["For N as an interstitial, at the interface: in RPBE+D4, the program warns that its dispersion energy in the cell without the defect may not compare with other structures'.", "For N as an interstitial, at the interface: in RPBE+D4, the program warns that its dispersion energy at its lowest form may not compare with other structures'.", "For N as an interstitial, at the interface: in RPBE+D4, the program warns that its dispersion energy at its highest point along [010] may not compare with other structures'.", "For N as an interstitial, at the interface: in RPBE+D4, the program warns that its dispersion energy at its highest point along [-100] may not compare with other structures'."]}, "run_times": ["r²SCAN+rVV10 stresses of the perfect crystal, for its lattice, in the DFT code (6 atoms): 122 s on 16 vCPUs (AMD EPYC).", "search for forms and paths on the learned potential PET-MAD (171 atoms): 9,973 s on 16 vCPUs (AMD EPYC).", "r²SCAN+rVV10 relaxations of forms, paths and saddles in the DFT code, 10 runs (171 atoms): 27 to 179 s each on one H100.", "force constants on the learned potential PET-MAD, from which DFT's optimiser starts, 7 runs (171 atoms): 83 to 215 s each on 8 vCPUs (AMD EPYC).", "search for forms and paths on the learned potential PET-MAD, 9 runs (97 to 171 atoms): 3 to 735 s each on 8 vCPUs (AMD EPYC, Intel Xeon).", "r²SCAN+rVV10 single point, with a search for lower electronic states, in the DFT code, 8 runs (170 to 171 atoms): 36 to 64 s each on one H100.", "rev-vdW-DF2 stresses of the perfect crystal, for its lattice, in the DFT code (6 atoms): 88 s on 16 vCPUs (AMD EPYC).", "rev-vdW-DF2 single point, with a search for lower electronic states, in the DFT code, 5 runs (170 to 171 atoms): 22 to 39 s each on one H100.", "RPBE+D4 stresses of the perfect crystal, for its lattice, in the DFT code (6 atoms): 64 s on 16 vCPUs (AMD EPYC).", "RPBE+D4 single point, with a search for lower electronic states, in the DFT code, 5 runs (170 to 171 atoms): 21 to 32 s each on one H100.", "r²SCAN+rVV10 relaxations of forms, paths and saddles in the DFT code, 2 runs (97 atoms): 220 to 674 s each on 8 vCPUs (AMD EPYC 9755, Intel Xeon).", "r²SCAN+rVV10 single point, with a search for lower electronic states, in the DFT code, 3 runs (96 to 97 atoms): 305 to 458 s each on 8 vCPUs (AMD EPYC, Intel Xeon 6975P-C).", "rev-vdW-DF2 single point, with a search for lower electronic states, in the DFT code, 3 runs (96 to 97 atoms): 329 to 337 s each on 8 vCPUs (AMD EPYC 9755, Intel Xeon).", "RPBE+D4 single point, with a search for lower electronic states, in the DFT code, 3 runs (96 to 97 atoms): 243 to 405 s each on 8 vCPUs (AMD EPYC 9755)."]}